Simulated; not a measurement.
{"property": "how strain changes a point defect's energies", "host": "wurtzite AlN", "formula": "AlN", "defect": "a vacancy of N", "symbol": "v_N", "method": "Plane-wave PAW DFT, in a supercell of 300 sites with one k-point at Γ, Gaussian smearing of 0.01 eV and no symmetry, at 0 K and without vibrations, dispersion or spin–orbit coupling. Each charge starts from its own lowest site, structure and spin, which a search of many sites, rebonded shapes and random moves had found in r²SCAN and HSE06, without strain and with an older build. HSE06 relaxed the atoms to 0.005 eV/Å without strain, and to 0.01 at each strain of the series. DD-r²SCAN and r²SCAN each moved the atoms again, without strain. Each method has its own lattice and elastic constants, and its cutoff's middle is 510 eV in HSE06, 570 eV in DD-r²SCAN and 570 eV in r²SCAN. DD-r²SCAN is a dielectric-dependent global hybrid on r²SCAN, whose 23.6% of exact exchange is the inverse of r²SCAN's optical permittivity. G₀W₀ gives only the slope of the host's gap, on r²SCAN's orbitals and lattice and among 6×6×2 k-points, and warned that its gap or screening isn't converged. Each relaxed cell was searched for lower electronic states, with an open shell's net spin held. A strained one starts from the unstrained structure and magnetic order, so another form may come lower under strain. Dipoles come from the stress less the perfect supercell's, averaged over the defect's own symmetry. Charged formation energies have Kumagai and Oba's correction, with r²SCAN's static permittivity and its slope in the strain. Their dipoles take the band edge's own slope, in place of the program's estimated offset.", "known_error": "Against measurements, and as a share of their mean size, HSE06 missed the volumes of 12 dopants in Si, Ge, GaAs and diamond by 20% on average, the pressure shifts of 16 levels in Si, Ge, GaAs and InP by 19%, and the traceless dipoles of 6 defects in Si and diamond by 26%, with every clear sign right. Most of those levels' shifts are largely the band's own. No other host was checked, and so no oxide or nitride.", "definitions": "Strain and stress are positive in tension. The conventional cell's a lies along x and its b in the plane of x and y, and tensors are listed as xx, yy, zz, yz, xz and xy. The elastic dipole is minus the formation energy's slope in the strain, with the atoms' chemical potentials fixed. The relaxation volume is that energy's slope in the pressure, where 1 Å³ is 6.24 meV/GPa. It's the crystal's change of volume at a fixed number of sites. An atom's listed neighbours are only its nearest, and may leave out bonds that are over about a tenth longer. So these volumes and the series leave out the new site that a vacancy's atom may take elsewhere, which its formation volume and enthalpy would include. A charged defect's values depend on where its electrons go, and have the Fermi level tied to the valence band's top unless they name the conduction band. Where a strain splits either edge, dipoles and slopes take its mean, while the series takes the highest valence state and the lowest conduction one. Under biaxial strain the crystal is a film on the named plane with a free face, and under uniaxial stress a bar along the named direction with free sides, both by linear elasticity. Slopes are for the printed orientation under each equivalent plane or direction. The series takes at each sign the one that lowers the energy most, as if the defect could turn. Each charge is oriented and turned by itself, so the difference of two charges' printed slopes needn't be a level's. The values hold only for the printed form and its copies under the host's symmetry. Any form on an unlike site or along an unlike bond (basal instead of along c, or the reverse) wasn't strained, though it can lie close in energy and have slopes of the other sign.", "notes": ["At the charge -1: Another spin lay close in the search, so the spin is uncertain.", "By the search it can also take the charge -2, +2 and +3, at which it wasn't strained."], "host_crystal": {"space_group": "P6_3mc", "a_b_c_Å": {"HSE06": [3.105, 3.105, 4.968], "DD-r²SCAN": [3.094, 3.094, 4.951], "r²SCAN": [3.107, 3.107, 4.979]}, "volume_per_atom_Å3": {"HSE06": 10.37, "DD-r²SCAN": 10.26, "r²SCAN": 10.41}, "bulk_modulus_GPa": {"HSE06": 212, "DD-r²SCAN": 220, "r²SCAN": 210}, "elastic_constants_in_HSE06_GPa": {"C11": 406, "C12": 140, "C13": 110, "C33": 381, "C44": 123, "C66": 133}, "band_gap_eV": {"HSE06": 5.62, "DD-r²SCAN": 6.79, "r²SCAN": 4.91}, "gap_under_pressure_meV_per_GPa": {"HSE06": 43.7, "DD-r²SCAN": 43.8, "r²SCAN": 42.1, "G₀W₀": 47.5}, "dipole_to_add_per_unit_charge_for_the_conduction_band_in_HSE06_eV": [12.2, 12.2, 4.4, 0.0, 0.0, 0.0]}, "states": [{"charge": 1, "net_spin_μB": 0, "structure_in_HSE06": {"point_group_within_0.1_Å": "3m", "in_words": "A site of N, which in the perfect crystal has 4 neighbours at a mean 1.89 Å, is empty, with 4 Al at 1.94 to 2.00 Å from its middle.", "nearest_atoms_Å": ["Al 0.00 -1.84 0.60", "Al -1.59 0.92 0.60", "Al 1.59 0.92 0.60", "Al 0.00 0.00 -2.00"]}, "elastic_dipole_eV": {"HSE06": [-3.8, -3.8, 4.7, 0.0, 0.0, 0.0], "DD-r²SCAN": [-3.7, -3.7, 4.8, 0.0, 0.0, 0.0], "r²SCAN": [-3.5, -3.5, 5.0, 0.0, 0.0, 0.0]}, "relaxation_volume_Å3": {"HSE06": -0.4, "DD-r²SCAN": -0.4, "r²SCAN": -0.2}, "relaxation_volume_with_the_Fermi_level_at_the_conduction_band_Å3": {"HSE06": 6.6, "DD-r²SCAN": 6.7, "r²SCAN": 6.5}, "slopes_of_the_formation_energy": {"meV_per_%_of_biaxial_strain": {"(0 0 1)": {"HSE06": 103, "DD-r²SCAN": 102, "r²SCAN": 98}}, "meV_per_%_of_strain_under_uniaxial_stress": {"[1 0 0], [1 1 0], [0 1 0]": {"HSE06": 36, "DD-r²SCAN": 36, "r²SCAN": 35}}}}, {"charge": 0, "net_spin_μB": 1, "structure_in_HSE06": {"point_group_within_0.04_Å": "m", "in_words": "A site of N, which in the perfect crystal has 4 neighbours at a mean 1.89 Å, is empty, with 4 Al at 1.85 to 1.91 Å from its middle. The largest moments, in μB, are 0.15 on Al, 0.15 on Al, 0.14 on Al and 0.12 on Al.", "nearest_atoms_Å": ["Al -0.10 -1.75 0.64", "Al -1.56 0.79 0.63", "Al 1.55 0.90 0.49", "Al 0.09 0.05 -1.90"]}, "elastic_dipole_eV": {"HSE06": [0.6, -2.4, 0.7, -1.8, -3.2, 2.5], "DD-r²SCAN": [0.7, -2.3, 0.7, -1.9, -3.3, 2.6], "r²SCAN": [0.5, -2.3, 0.9, -1.8, -3.2, 2.4]}, "relaxation_volume_Å3": {"HSE06": -0.2, "DD-r²SCAN": -0.2, "r²SCAN": -0.2}, "slopes_of_the_formation_energy": {"meV_per_%_of_biaxial_strain": {"(0 0 1)": {"HSE06": 22, "DD-r²SCAN": 19, "r²SCAN": 23}}, "meV_per_%_of_strain_under_uniaxial_stress": {"[1 0 0], [1 1 0]": {"HSE06": -11, "DD-r²SCAN": -13, "r²SCAN": -10}, "[0 1 0]": {"HSE06": 46, "DD-r²SCAN": 46, "r²SCAN": 44}}}}, {"charge": -1, "net_spin_μB": 0, "structure_in_HSE06": {"point_group_within_0.1_Å": "m", "in_words": "A site of N, which in the perfect crystal has 4 neighbours at a mean 1.89 Å, is empty, with 4 Al at 1.77 to 1.87 Å from its middle.", "nearest_atoms_Å": ["Al 1.50 0.87 0.39", "Al -0.17 -1.68 0.68", "Al -1.54 0.69 0.68", "Al 0.16 0.09 -1.85"]}, "elastic_dipole_eV": {"HSE06": [6.1, 1.6, -1.5, -3.3, -5.7, 3.8], "DD-r²SCAN": [6.1, 1.7, -1.2, -3.5, -6.0, 3.7], "r²SCAN": [5.3, 1.4, -1.2, -3.3, -5.7, 3.4]}, "relaxation_volume_Å3": {"HSE06": 1.4, "DD-r²SCAN": 1.4, "r²SCAN": 1.2}, "relaxation_volume_with_the_Fermi_level_at_the_conduction_band_Å3": {"HSE06": -5.6, "DD-r²SCAN": -5.6, "r²SCAN": -5.5}, "slopes_of_the_formation_energy": {"meV_per_%_of_biaxial_strain": {"(0 0 1)": {"HSE06": -86, "DD-r²SCAN": -85, "r²SCAN": -73}}, "meV_per_%_of_strain_under_uniaxial_stress": {"[1 0 0], [1 1 0]": {"HSE06": -59, "DD-r²SCAN": -58, "r²SCAN": -51}, "[0 1 0]": {"HSE06": 27, "DD-r²SCAN": 25, "r²SCAN": 24}}}}], "levels": [{"transition": "(+1/0)", "above_the_valence_band_eV": {"HSE06": 4.24, "DD-r²SCAN": 4.75, "r²SCAN": 3.62}, "growth_of_its_distance_from_the_valence_band_meV_per_GPa": {"HSE06": 1, "DD-r²SCAN": 1, "r²SCAN": 0}, "growth_of_its_distance_from_the_conduction_band_meV_per_GPa": {"HSE06": 42, "DD-r²SCAN": 42, "r²SCAN": 42}}, {"transition": "(0/-1)", "above_the_valence_band_eV": {"HSE06": 4.77, "DD-r²SCAN": 5.49, "r²SCAN": 4.3}, "growth_of_its_distance_from_the_valence_band_meV_per_GPa": {"HSE06": 10, "DD-r²SCAN": 10, "r²SCAN": 9}, "growth_of_its_distance_from_the_conduction_band_meV_per_GPa": {"HSE06": 33, "DD-r²SCAN": 34, "r²SCAN": 33}}], "agreement_of_the_methods": "Each of the defect's volumes and slopes has 3 methods. Of the 14 that aren't close to zero, they agree on every sign, and their range is a median 7% of the largest size. They agree on the order of the charges' volumes.", "series_in_HSE06": {"hydrostatic_pressure": {"volume_change_%": [-1.5, 0.0, 1.5], "pressure_GPa": [3.27, 0.0, -3.08], "band_gap_eV": [5.761, 5.623, 5.485], "charge_+1": {"change_in_formation_energy_meV": [-13, 0, 3], "the_same_at_the_conduction_band_meV": [125, 0, -134], "mean_distance_from_an_empty_site_of_N_to_its_neighbours_Å": [1.931, 1.952, 1.972]}, "charge_0": {"change_in_formation_energy_meV": [-10, 0, 0], "mean_distance_from_an_empty_site_of_N_to_its_neighbours_Å": [1.851, 1.87, 1.888]}, "charge_-1": {"change_in_formation_energy_meV": [21, 0, -32], "mean_distance_from_an_empty_site_of_N_to_its_neighbours_Å": [1.805, 1.82, 1.836]}, "(+1/0)_above_the_valence_band_eV": [4.248, 4.244, 4.241], "(0/-1)_above_the_valence_band_eV": [4.801, 4.77, 4.738]}, "biaxial_strain_on_(0 0 1)": {"strain_%": [-2.0, -1.0, 0.0, 1.0, 2.0], "stress_GPa": [-10.51, -5.05, 0.0, 4.65, 8.92], "volume_change_per_unit_strain": 1.42, "band_gap_eV": [6.014, 5.84, 5.623, 5.405, 5.189], "rise_of_the_valence_top_beyond_its_mean_slope_meV": [28, -2, 0, -4, -15], "charge_+1": {"change_in_formation_energy_meV": [-219, -115, 0, 88, 150], "the_same_at_the_conduction_band_meV": [173, 102, 0, -130, -283], "mean_distance_from_an_empty_site_of_N_to_its_neighbours_Å": [1.916, 1.933, 1.952, 1.971, 1.991]}, "charge_0": {"change_in_formation_energy_meV": [-146, -45, 0, 2, -30], "mean_distance_from_an_empty_site_of_N_to_its_neighbours_Å": [1.841, 1.856, 1.87, 1.884, 1.898]}, "charge_-1": {"change_in_formation_energy_meV": [3, 54, 0, -107, -250], "mean_distance_from_an_empty_site_of_N_to_its_neighbours_Å": [1.787, 1.805, 1.82, 1.831, 1.841]}, "(+1/0)_above_the_valence_band_eV": [4.317, 4.315, 4.244, 4.158, 4.064], "(0/-1)_above_the_valence_band_eV": [4.919, 4.869, 4.77, 4.662, 4.551]}, "uniaxial_stress_along_[1 0 0]_unless_another_is_named": {"strain_%": [-1.0, 0.0, 1.0], "stress_GPa": [-3.53, 0.0, 3.35], "volume_change_per_unit_strain": 0.51, "band_gap_eV": [5.698, 5.623, 5.544], "charge_+1": {"change_in_formation_energy_meV": [-40, 0, 32], "the_same_at_the_conduction_band_meV": [35, 0, -47], "mean_distance_from_an_empty_site_of_N_to_its_neighbours_Å": [1.945, 1.952, 1.959]}, "charge_0": {"direction": ["[0 1 0]", null, "[1 0 0]"], "change_in_formation_energy_meV": [-49, 0, -20], "mean_distance_from_an_empty_site_of_N_to_its_neighbours_Å": [1.864, 1.87, 1.874]}, "charge_-1": {"direction": ["[0 1 0]", null, "[1 0 0]"], "change_in_formation_energy_meV": [-31, 0, -68], "mean_distance_from_an_empty_site_of_N_to_its_neighbours_Å": [1.816, 1.82, 1.824]}, "(+1/0)_above_the_valence_band_eV": [4.235, 4.244, 4.192], "(0/-1)_above_the_valence_band_eV": [4.788, 4.77, 4.722]}}, "run_times": ["HSE06 relaxation and search for lower states of the perfect supercell, in the DFT code (300 atoms): 30 s on one H100.", "HSE06 relaxation and search for lower states, in the DFT code, 3 runs (299 atoms): 31 to 32 s each on one H200.", "HSE06 relaxations and searches for lower states under strain of the perfect supercell, in the DFT code, 4 runs (300 atoms): 50 to 97 s each on one H200.", "HSE06 relaxations and searches for lower states under strain, in the DFT code, 3 runs (299 atoms): 171 to 222 s each on one H200.", "DD-r²SCAN relaxation and search for lower states of the perfect supercell, in the DFT code (300 atoms): 43 s on one H200.", "DD-r²SCAN relaxation and search for lower states, in the DFT code, 2 runs (299 atoms): 39 to 64 s each on one H200.", "DD-r²SCAN relaxation and search for lower states, in the DFT code (299 atoms): 65 s on one H100.", "r²SCAN relaxation and search for lower states of the perfect supercell, in the DFT code (300 atoms): 66 s on 16 vCPUs (AMD EPYC).", "r²SCAN relaxation and search for lower states, in the DFT code, 3 runs (299 atoms): 79 to 220 s each on 16 vCPUs (AMD EPYC)."]}